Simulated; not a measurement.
{"material": "Pbam Pb₃O₄(100) on F-43m GaAs(110)", "family": "junctions of semiconductors and insulators", "design": {"substrate": "GaAs", "film": "Pb3O4", "fit": 1}, "method": "One abrupt interface between two stoichiometric slabs in vacuum, at 0 K, with the film strained to the substrate. Indices are on the axes of each space group's standard setting. Each crystal was relaxed beforehand in r²SCAN+rVV10 in VASP. The learned potential PET-MAD ranked its faces and endings, and with D3 chose the arrangement, and but for magnetic metals and some other magnets set the film's thinning and inner displacements and each slab's far face, which DFT holds as they are. r²SCAN+rVV10 in our DFT code (PAW, 480 eV, dipole correction) relaxed up to 6 Å on each side of the interface, and the same atoms of each slab alone, for up to three pairs of endings. The values are those of the pair with the highest work of separation less the cost of its two cuts, which is the potential's less what the bare slabs gain in DFT. Band edges are those of the unstrained bulk crystals in HSE06, plus any spin–orbit shift from r²SCAN in VASP, lined up by the atoms' potentials in each slab's middle, and followed to the interface along any field there.", "check_against_measurements": {"summary": "The valence offsets were compared with published measurements on 103 pairs, whatever face was measured, and the conduction offsets on 40, many of them derived from measured gaps. They were 0.91 and 0.93 eV off (root mean square). Half of the valence offsets were within 0.38 eV, but 19 missed by over 1 eV, and the worst by 3.9 eV. Sorted afterwards, those with a face that is said to be made neutral by a partly filled plane, or with a warning of a field, did no better than predicting no change, and those with a gap of over 6 eV were about 1.2 eV off. The work and the dipole are unchecked. About a fifth of the library was added after this comparison: most of its magnets, ordered alloys and semimetals, every crystal of over 24 atoms, and those with Pr, Nd or a noble gas.", "properties": {"valence offset": {"bar": "missed, with a mean error in a change of 0.92 eV, against a bar of 0.35 and 1.76 for predicting no change", "least_change_taken_as_resolved": "0.95 eV"}, "conduction offset": {"bar": "missed, with a mean error in a change of 0.70 eV, against a bar of 0.35 and 1.42 for predicting no change", "least_change_taken_as_resolved": "0.95 eV"}}}, "known_limit": "Our DFT code often warns that a k-mesh, which is shifted off Γ, lacks the crystal's symmetry. For 107 bulk crystals with that warning, the HSE06 gaps were within 0.1 eV of VASP's. Its effect on the slabs is untested.", "warnings": ["Nothing tests how far the two crystals would react in time, or whether this interface could be grown. Other faces, endings or oxygen contents can give very different values."], "substrate": {"formula": "GaAs", "space_group": "F-43m", "lattice_lengths_A": [5.65, 5.65, 5.65], "face": "(110)", "cells_in_the_ending": 1, "outer_planes_before_relaxing": "GaAs, GaAs at 2.0 Å", "on_the_relaxed_bare_face": "each element's outermost atom lies at a depth of 0.0 Å for As and 0.7 Å for Ga", "hse06_gap_eV": 1.31, "r2scan_rvv10_gap_without_spin_orbit_coupling_eV": 1.02, "spin_orbit_coupling_included": true, "bare_ionisation_energy_eV": 5.17, "bare_electron_affinity_eV": 3.86}, "film": {"formula": "Pb3O4", "space_group": "Pbam", "lattice_lengths_A": [6.808, 9.883, 3.439], "face": "(100)", "cells_in_the_ending": 1, "outer_planes_before_relaxing": "O₂, Pb₃ at 1.1 Å, O₂ at 2.2 Å", "on_the_relaxed_bare_face": "each element's outermost atom lies at a depth of 0.0 Å for O and 0.9 Å for Pb", "note": "The lattice lengths are the unstrained crystal's, and the bare levels the strained film's.", "hse06_gap_eV": 1.74, "r2scan_rvv10_gap_without_spin_orbit_coupling_eV": 1.23, "spin_orbit_coupling_included": true, "bare_ionisation_energy_eV": 6.46, "bare_electron_affinity_eV": 4.72}, "fit": "2 cells of Pb₃O₄(100) on 3 of GaAs(110), with [001] along [1-1-2], in 67.7 Å² and 170 atoms; the film is strained by +0.6% and −1.0% in the plane and +0.1% along its normal", "values": {"valence_offset_eV": -0.65, "conduction_offset_eV": -0.21, "work_of_separation_J_per_m2": 1.1, "shortest_distance_across_A": 1.74, "interface_dipole_eV": 0.64, "alignment": "staggered (type II), with the lower conduction edge in Pb₃O₄ and the higher valence edge in GaAs"}, "standard_errors": {}, "definitions": {"valence_offset_eV": "The film's valence edge less the substrate's.", "conduction_offset_eV": "The film's conduction edge less the substrate's.", "work_of_separation_J_per_m2": "The energy to part the interface into two relaxed slabs, with the film still strained.", "shortest_distance_across_A": "The shortest distance between an atom of the substrate and one of the film.", "interface_dipole_eV": "How far joining raises the film's levels against the substrate's, from where a common vacuum level puts them."}, "search": ["the learned potential PET-MAD, with D3's dispersion, relaxed 32 placings, and has a work of separation of 1.13 J/m² for this one", "GaAs ends, before relaxing and in one cell of its face, in GaAs, GaAs at 2.0 Å", "Pb₃O₄ ends, before relaxing and in one cell of its face, in O₂, Pb₃ at 1.1 Å, O₂ at 2.2 Å"], "other_endings": [], "bonding": "shortest distance across 1.74 Å (O–As, the film's atom first); contacts within 1.17 times their covalent radii and 0.7 Å of both atoms' shortest: O–As 3.0 per nm² at 1.74–1.78 Å, O–Ga 3.0 per nm² at 1.80–1.85 Å", "structure": {"cell_A": [[3.995, 5.65, 0.0], [-7.99, 5.65, 0.0], [0.0, 0.0, 60.48]], "symbols": "Ga As Ga As Ga As Ga As Ga As Ga As Ga As Ga As Ga As Ga As Ga As Ga As Ga As Ga As Ga As Ga As Ga As Ga As Ga As Ga As Ga As Ga As Ga As Ga As Ga As Ga As Ga As Ga As Ga As Ga As Ga As Ga As Ga As Ga As Ga As Ga As O O Pb Pb Pb O O O O Pb Pb Pb O O O O Pb Pb Pb O O O O Pb Pb Pb O O O O Pb Pb Pb O O O O Pb Pb Pb O O O O Pb Pb Pb O O O O Pb Pb Pb O O O O Pb Pb Pb O O O O Pb Pb Pb O O O O Pb Pb Pb O O O O Pb Pb Pb O O O O Pb Pb Pb O O O O Pb Pb Pb O O", "substrate_atoms": 72, "positions_from_the_learned_potential_A": [[-2.0, 8.07, 7.54], [-4.0, 6.88, 6.87], [-4.0, 5.66, 9.02], [-6.0, 4.25, 9.12], [-2.0, 8.46, 11.12], [-4.0, 7.04, 11.09], [-3.99, 5.65, 13.1], [-5.99, 4.24, 13.1], [-2.0, 8.47, 15.1], [-3.99, 7.06, 15.1], [-3.99, 5.65, 17.09], [-5.99, 4.24, 17.09], [-2.0, 8.47, 19.09], [-3.99, 7.06, 19.09], [-3.99, 5.65, 21.09], [-5.99, 4.24, 21.09], [-2.0, 8.47, 23.09], [-3.99, 7.06, 23.09], [-3.99, 5.66, 25.11], [-6.0, 4.24, 25.08], [-2.07, 8.48, 27.08], [-3.99, 6.99, 27.18], [-3.87, 5.46, 29.14], [-1.99, 9.87, 29.07], [-6.0, 8.07, 7.54], [-0.01, 1.23, 6.87], [-0.0, 0.01, 9.02], [1.99, 4.25, 9.12], [-5.99, 8.46, 11.12], [-0.0, 1.39, 11.09], [-7.99, 5.65, 13.1], [2.0, 4.24, 13.1], [2.0, 2.82, 15.1], [0.0, 1.41, 15.1], [0.0, 0.0, 17.09], [2.0, 4.24, 17.09], [2.0, 2.82, 19.09], [0.0, 1.41, 19.09], [-7.99, 5.65, 21.09], [2.0, 4.24, 21.09], [2.0, 2.82, 23.09], [0.0, 1.41, 23.09], [-3.99, 11.29, 25.06], [2.01, 4.22, 25.1], [-5.96, 8.42, 27.09], [0.02, 1.41, 27.04], [0.02, 0.12, 29.09], [1.98, 4.39, 28.95], [-2.0, 2.42, 7.54], [-0.01, 6.88, 6.87], [-0.0, 5.66, 9.02], [-2.0, 4.25, 9.12], [-2.0, 2.81, 11.12], [-0.0, 7.04, 11.09], [0.0, 5.65, 13.1], [-2.0, 4.24, 13.1], [-2.0, 2.82, 15.1], [0.0, 7.06, 15.1], [0.0, 5.65, 17.09], [-2.0, 4.24, 17.09], [-2.0, 2.82, 19.09], [0.0, 7.06, 19.09], [0.0, 5.65, 21.09], [-2.0, 4.24, 21.09], [-2.0, 2.82, 23.09], [0.0, 7.06, 23.09], [0.0, 5.64, 25.05], [-2.0, 4.24, 25.08], [-1.95, 2.87, 27.12], [-0.02, 7.17, 26.98], [-0.17, 5.39, 28.53], [-1.93, 4.01, 29.26], [-4.13, 8.08, 53.61], [0.51, 2.68, 53.56], [-2.43, 6.88, 52.56], [-5.9, 7.21, 52.7], [0.65, 4.69, 52.57], [-4.33, 6.11, 51.57], [2.32, 3.51, 51.51], [-1.67, 6.34, 50.31], [-0.4, 3.33, 50.22], [-3.47, 7.61, 49.23], [-1.94, 4.42, 49.2], [1.57, 4.05, 49.18], [-3.51, 5.52, 48.2], [-0.24, 5.33, 48.09], [-4.23, 8.15, 46.91], [0.49, 2.69, 46.8], [-2.44, 6.88, 45.85], [-5.95, 7.24, 45.8], [0.53, 4.78, 45.74], [-4.39, 6.15, 44.79], [2.33, 3.5, 44.68], [-1.67, 6.34, 43.5], [-0.4, 3.32, 43.4], [-3.47, 7.61, 42.44], [-1.95, 4.42, 42.39], [1.56, 4.06, 42.33], [-3.51, 5.52, 41.38], [-0.24, 5.33, 41.28], [-4.23, 8.15, 40.1], [0.49, 2.69, 39.99], [-2.44, 6.88, 39.04], [-5.95, 7.24, 38.98], [0.53, 4.78, 38.93], [-4.39, 6.15, 37.98], [2.33, 3.5, 37.87], [-1.67, 6.34, 36.68], [-0.4, 3.32, 36.58], [-3.49, 7.61, 35.38], [-1.95, 4.42, 35.63], [1.58, 4.05, 35.59], [-3.49, 5.44, 34.5], [-0.28, 5.34, 34.49], [-3.92, 7.99, 33.15], [0.25, 2.79, 33.08], [-2.29, 7.07, 32.01], [-6.04, 7.28, 31.89], [0.37, 4.86, 32.31], [-3.93, 6.06, 30.89], [1.76, 3.7, 30.52], [-6.13, 5.25, 53.61], [2.51, 5.5, 53.56], [-4.42, 4.05, 52.56], [-3.9, 10.03, 52.7], [-1.34, 1.87, 52.57], [-2.34, 8.93, 51.57], [0.33, 0.69, 51.51], [-3.67, 3.52, 50.31], [1.6, 6.15, 50.22], [-5.47, 4.79, 49.23], [0.05, 7.25, 49.2], [-0.42, 1.23, 49.18], [-1.51, 8.34, 48.2], [-2.23, 2.51, 48.09], [-6.23, 5.33, 46.91], [2.49, 5.51, 46.8], [-4.43, 4.06, 45.85], [-3.95, 10.07, 45.8], [-1.47, 1.95, 45.74], [-2.39, 8.97, 44.79], [0.33, 0.68, 44.68], [-3.67, 3.51, 43.5], [1.6, 6.15, 43.4], [-5.46, 4.78, 42.44], [0.05, 7.25, 42.39], [-0.44, 1.23, 42.33], [-1.51, 8.34, 41.38], [-2.23, 2.51, 41.28], [-6.23, 5.33, 40.1], [2.49, 5.51, 39.99], [-4.43, 4.06, 39.04], [-3.95, 10.07, 38.98], [-1.47, 1.95, 38.93], [-2.39, 8.97, 37.98], [0.33, 0.68, 37.87], [-3.67, 3.51, 36.68], [1.6, 6.15, 36.58], [-5.49, 4.78, 35.77], [0.03, 7.24, 35.62], [-0.46, 1.25, 35.47], [-1.44, 8.38, 34.57], [-2.27, 2.51, 34.5], [-6.17, 5.27, 33.27], [2.36, 5.53, 33.22], [-4.37, 4.22, 32.6], [-3.98, 10.08, 32.08], [-1.65, 1.97, 32.16], [-1.82, 8.87, 30.52], [-0.07, 1.01, 30.65]], "relaxed_positions_A": [[-2.0, 8.07, 7.54], [-4.0, 6.88, 6.87], [-4.0, 5.66, 9.02], [-6.0, 4.25, 9.12], [-2.0, 8.46, 11.12], [-4.0, 7.04, 11.09], [-3.99, 5.65, 13.1], [-5.99, 4.24, 13.1], [-2.0, 8.47, 15.1], [-3.99, 7.06, 15.1], [-3.99, 5.65, 17.09], [-5.99, 4.24, 17.09], [-2.0, 8.47, 19.09], [-3.99, 7.06, 19.09], [-3.99, 5.65, 21.09], [-5.99, 4.24, 21.09], [-2.0, 8.47, 23.09], [-3.99, 7.06, 23.09], [-4.0, 5.67, 25.12], [-6.0, 4.24, 25.08], [-2.07, 8.48, 27.07], [-3.99, 7.0, 27.18], [-3.84, 5.46, 29.13], [-1.97, 9.88, 29.08], [-6.0, 8.07, 7.54], [-0.01, 1.23, 6.87], [-0.0, 0.01, 9.02], [1.99, 4.25, 9.12], [-5.99, 8.46, 11.12], [-0.0, 1.39, 11.09], [-7.99, 5.65, 13.1], [2.0, 4.24, 13.1], [2.0, 2.82, 15.1], [0.0, 1.41, 15.1], [0.0, 0.0, 17.09], [2.0, 4.24, 17.09], [2.0, 2.82, 19.09], [0.0, 1.41, 19.09], [-7.99, 5.65, 21.09], [2.0, 4.24, 21.09], [2.0, 2.82, 23.09], [0.0, 1.41, 23.09], [-3.99, 11.29, 25.06], [2.01, 4.22, 25.1], [-5.97, 8.43, 27.09], [0.02, 1.4, 27.03], [0.02, 0.12, 29.1], [1.98, 4.39, 28.96], [-2.0, 2.42, 7.54], [-0.01, 6.88, 6.87], [-0.0, 5.66, 9.02], [-2.0, 4.25, 9.12], [-2.0, 2.81, 11.12], [-0.0, 7.04, 11.09], [0.0, 5.65, 13.1], [-2.0, 4.24, 13.1], [-2.0, 2.82, 15.1], [0.0, 7.06, 15.1], [0.0, 5.65, 17.09], [-2.0, 4.24, 17.09], [-2.0, 2.82, 19.09], [0.0, 7.06, 19.09], [0.0, 5.65, 21.09], [-2.0, 4.24, 21.09], [-2.0, 2.82, 23.09], [0.0, 7.06, 23.09], [-0.0, 5.63, 25.05], [-2.0, 4.23, 25.08], [-1.94, 2.85, 27.11], [-0.03, 7.16, 26.99], [-0.17, 5.4, 28.57], [-1.93, 3.98, 29.26], [-4.14, 8.08, 53.57], [0.5, 2.68, 53.52], [-2.43, 6.88, 52.52], [-5.91, 7.21, 52.65], [0.65, 4.69, 52.53], [-4.34, 6.11, 51.52], [2.31, 3.52, 51.46], [-1.68, 6.35, 50.26], [-0.41, 3.33, 50.17], [-3.48, 7.62, 49.18], [-1.95, 4.42, 49.15], [1.56, 4.05, 49.14], [-3.52, 5.52, 48.15], [-0.24, 5.34, 48.05], [-4.24, 8.15, 46.87], [0.48, 2.69, 46.76], [-2.45, 6.88, 45.81], [-5.96, 7.24, 45.75], [0.52, 4.78, 45.7], [-4.4, 6.15, 44.74], [2.32, 3.5, 44.64], [-1.68, 6.34, 43.45], [-0.41, 3.33, 43.35], [-3.47, 7.61, 42.39], [-1.96, 4.42, 42.34], [1.55, 4.06, 42.29], [-3.52, 5.52, 41.33], [-0.24, 5.34, 41.23], [-4.24, 8.15, 40.05], [0.48, 2.69, 39.94], [-2.45, 6.88, 38.99], [-5.96, 7.24, 38.93], [0.52, 4.78, 38.88], [-4.4, 6.15, 37.93], [2.32, 3.5, 37.82], [-1.68, 6.34, 36.64], [-0.41, 3.33, 36.53], [-3.49, 7.62, 35.4], [-1.96, 4.42, 35.58], [1.55, 4.07, 35.51], [-3.48, 5.47, 34.46], [-0.28, 5.34, 34.44], [-3.97, 8.03, 33.17], [0.24, 2.78, 33.06], [-2.3, 7.09, 32.06], [-6.04, 7.26, 31.87], [0.38, 4.84, 32.24], [-3.89, 6.04, 30.89], [1.79, 3.67, 30.54], [-6.14, 5.26, 53.57], [2.5, 5.5, 53.52], [-4.43, 4.05, 52.52], [-3.91, 10.04, 52.65], [-1.35, 1.87, 52.53], [-2.34, 8.93, 51.52], [0.32, 0.69, 51.46], [-3.68, 3.52, 50.26], [1.59, 6.15, 50.17], [-5.48, 4.79, 49.18], [0.04, 7.25, 49.15], [-0.43, 1.23, 49.14], [-1.52, 8.34, 48.15], [-2.24, 2.51, 48.05], [-6.24, 5.33, 46.87], [2.48, 5.52, 46.76], [-4.44, 4.06, 45.81], [-3.96, 10.07, 45.75], [-1.48, 1.96, 45.7], [-2.4, 8.97, 44.74], [0.32, 0.68, 44.64], [-3.68, 3.52, 43.45], [1.59, 6.15, 43.35], [-5.47, 4.78, 42.39], [0.04, 7.25, 42.34], [-0.45, 1.24, 42.29], [-1.52, 8.34, 41.33], [-2.24, 2.51, 41.23], [-6.24, 5.33, 40.05], [2.48, 5.52, 39.94], [-4.44, 4.06, 38.99], [-3.96, 10.07, 38.93], [-1.48, 1.96, 38.88], [-2.4, 8.97, 37.93], [0.32, 0.68, 37.82], [-3.68, 3.52, 36.64], [1.59, 6.15, 36.53], [-5.5, 4.8, 35.65], [0.03, 7.25, 35.57], [-0.47, 1.26, 35.41], [-1.45, 8.37, 34.53], [-2.27, 2.51, 34.46], [-6.15, 5.23, 33.25], [2.36, 5.5, 33.17], [-4.33, 4.22, 32.51], [-3.97, 10.06, 32.05], [-1.65, 1.95, 32.1], [-1.77, 8.87, 30.53], [-0.09, 1.06, 30.63]], "largest_force_eV_per_A": 0.059}, "run_times": ["structure search with the learned potential PET-MAD and D3 (170 atoms): 245 s on 16 vCPUs (Intel Xeon).", "r²SCAN+rVV10 potentials and edges of a bulk crystal in our DFT code, 2 runs (2 to 14 atoms): 8 to 9 s each on 16 vCPUs (AMD EPYC, Intel Xeon).", "HSE06 band edges of a bulk crystal in our DFT code, 2 runs (2 to 14 atoms): 11 s each on 16 vCPUs (Intel Xeon).", "r²SCAN+rVV10 relaxation of a slab in our DFT code, 3 runs (72 to 170 atoms): 54 to 806 s each on 16 vCPUs (AMD EPYC).", "r²SCAN+rVV10 single point of a slab in our DFT code, 3 runs (72 to 170 atoms): 55 to 321 s each on 16 vCPUs (AMD EPYC)."]}